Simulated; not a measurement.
{"series": "Selective deposition: each precursor on a layer of IMe [1,3-dimethylimidazol-2-ylidene] on bare Mo(110)", "what_changes": "the precursor", "about": "These values are gathered from the members' own records, and the series may have further members that aren't given here. A pair of members is compared in the methods that have both. The methods disagree on it if two put it in opposite orders, each by more than any stated margin, and it's otherwise too close to tell if one is within that margin. Signs are counted likewise. A percentage is null where the mean size is within the margin. Agreement between methods doesn't show that they're right.", "quantities": [{"quantity": "the whole precursor's adsorption energy on the full layer, in eV", "methods_and_checks": ["Plane-wave PAW DFT on slabs in the DFT code. Learned potentials proposed the structures, r²SCAN+rVV10 converged them, and any other method is a single point on those. Energies have no zero-point terms. Each member has the fastest of its searched reactions, by transition-state theory at 250 °C and 10 Pa, so the sort can change along the series. A product can fall back until its by-product leaves, or until a further step uses it up, which is assumed to take a second. An H atom that splits off an arriving molecule on a metal is assumed not to return. The layer is one packing in a small periodic cell, on an ideal slab, and a missing molecule repeats in every cell. A real layer has a range of gaps, and boundaries and dirt, and can spread aside to make room. A co-reactant can also change it, as by hydrolysing a silane's remaining ligands. So these numbers don't say whether a real film grows. No barrier in a layer has been checked against a measurement. Forty cases on layers were searched again, from another seed and with twice the effort. In r²SCAN+rVV10, 76 bound states moved by 0.06 eV on average (5% of the binding), and three were lower by 0.2 to 0.9 eV. 126 reactions' tops moved by 0.15 eV (13% of their mean distance from the gas's level): 12 were lower by 0.2 to 1.3 eV, and 14 higher by 0.2 to 1.0. So the fastest rate at 250 °C moved over a hundredfold on 17 of 75 faces. Both searches share their potentials and their rules for sites, and can miss the same path. These are calculated steps on ideal slabs, and no forecast of whether or where a film grows, even where the methods agree. A rule that we built on such steps called 22 of 50 published cases of selective deposition rightly (44%), where always saying “no selectivity” gets 25."], "members": [{"member": "Mo(CO)₆ [hexacarbonylmolybdenum]", "r²SCAN+rVV10": -0.58, "rev-vdW-DF2": -0.46, "optB88-vdW": -0.68}, {"member": "MoCl₅ [molybdenum pentachloride]", "r²SCAN+rVV10": -3.51, "rev-vdW-DF2": -2.76, "optB88-vdW": -3.02}, {"member": "MoO₂Cl₂ [dichlorodioxomolybdenum]", "r²SCAN+rVV10": -1.79, "rev-vdW-DF2": -1.46, "optB88-vdW": -1.53}], "agreement": {"margin": 0.1, "all methods": {"on_each_member's_sign": {"agree": 3, "disagree": 0}, "on_each_pair's_order": {"agree": 3, "disagree": 0}}, "rev-vdW-DF2 against r²SCAN+rVV10": {"on_each_member's_sign": {"agree": 3, "disagree": 0}, "on_each_pair's_order": {"agree": 3, "disagree": 0}, "mean_difference": 0.4, "mean_absolute_difference_as_percent_of_the_mean_size": 20.4, "mean_absolute_difference_in_changes_between_members_as_percent_of_their_mean_size": 21.5}, "optB88-vdW against r²SCAN+rVV10": {"on_each_member's_sign": {"agree": 3, "disagree": 0}, "on_each_pair's_order": {"agree": 3, "disagree": 0}, "mean_difference": 0.217, "mean_absolute_difference_as_percent_of_the_mean_size": 14.5, "mean_absolute_difference_in_changes_between_members_as_percent_of_their_mean_size": 20.1}}}, {"quantity": "the energy of the fastest reaction's top on the full layer, from the reactants, in eV", "methods_and_checks": ["Plane-wave PAW DFT on slabs in the DFT code. Learned potentials proposed the structures, r²SCAN+rVV10 converged them, and any other method is a single point on those. Energies have no zero-point terms. Each member has the fastest of its searched reactions, by transition-state theory at 250 °C and 10 Pa, so the sort can change along the series. A product can fall back until its by-product leaves, or until a further step uses it up, which is assumed to take a second. An H atom that splits off an arriving molecule on a metal is assumed not to return. The layer is one packing in a small periodic cell, on an ideal slab, and a missing molecule repeats in every cell. A real layer has a range of gaps, and boundaries and dirt, and can spread aside to make room. A co-reactant can also change it, as by hydrolysing a silane's remaining ligands. So these numbers don't say whether a real film grows. No barrier in a layer has been checked against a measurement. Forty cases on layers were searched again, from another seed and with twice the effort. In r²SCAN+rVV10, 76 bound states moved by 0.06 eV on average (5% of the binding), and three were lower by 0.2 to 0.9 eV. 126 reactions' tops moved by 0.15 eV (13% of their mean distance from the gas's level): 12 were lower by 0.2 to 1.3 eV, and 14 higher by 0.2 to 1.0. So the fastest rate at 250 °C moved over a hundredfold on 17 of 75 faces. Both searches share their potentials and their rules for sites, and can miss the same path. These are calculated steps on ideal slabs, and no forecast of whether or where a film grows, even where the methods agree. A rule that we built on such steps called 22 of 50 published cases of selective deposition rightly (44%), where always saying “no selectivity” gets 25."], "members": [{"member": "Mo(CO)₆ [hexacarbonylmolybdenum]", "note": "Mo(CO)₆ → Mo(CO)₅* + CO*. Somewhere on its path inhibitors have moved across the face, with no barrier calculated for that.", "r²SCAN+rVV10": 1.0, "rev-vdW-DF2": 1.18, "optB88-vdW": 0.91}, {"member": "MoCl₅ [molybdenum pentachloride]", "note": "MoCl₅ → its products* (Mo–Cl parted). It's taken to have no barrier, which DFT didn't test."}, {"member": "MoO₂Cl₂ [dichlorodioxomolybdenum]", "note": "MoO₂Cl₂ → MoO₂Cl* + Cl*. Somewhere on its path inhibitors have moved across the face, with no barrier calculated for that.", "r²SCAN+rVV10": -1.63, "rev-vdW-DF2": -1.3, "optB88-vdW": -1.36}], "agreement": {"margin": 0.1, "all methods": {"on_each_member's_sign": {"agree": 2, "disagree": 0}, "on_each_pair's_order": {"agree": 1, "disagree": 0}}, "rev-vdW-DF2 against r²SCAN+rVV10": {"on_each_member's_sign": {"agree": 2, "disagree": 0}, "on_each_pair's_order": {"agree": 1, "disagree": 0}, "mean_difference": 0.255, "mean_absolute_difference_as_percent_of_the_mean_size": 19.4, "mean_absolute_difference_in_changes_between_members_as_percent_of_their_mean_size": 5.7}, "optB88-vdW against r²SCAN+rVV10": {"on_each_member's_sign": {"agree": 2, "disagree": 0}, "on_each_pair's_order": {"agree": 1, "disagree": 0}, "mean_difference": 0.09, "mean_absolute_difference_as_percent_of_the_mean_size": 13.7, "mean_absolute_difference_in_changes_between_members_as_percent_of_their_mean_size": 13.7}}}, {"quantity": "the whole precursor's adsorption energy on the layer with one molecule missing, in eV", "methods_and_checks": ["Plane-wave PAW DFT on slabs in the DFT code. Learned potentials proposed the structures, r²SCAN+rVV10 converged them, and any other method is a single point on those. Energies have no zero-point terms. Each member has the fastest of its searched reactions, by transition-state theory at 250 °C and 10 Pa, so the sort can change along the series. A product can fall back until its by-product leaves, or until a further step uses it up, which is assumed to take a second. An H atom that splits off an arriving molecule on a metal is assumed not to return. The layer is one packing in a small periodic cell, on an ideal slab, and a missing molecule repeats in every cell. A real layer has a range of gaps, and boundaries and dirt, and can spread aside to make room. A co-reactant can also change it, as by hydrolysing a silane's remaining ligands. So these numbers don't say whether a real film grows. No barrier in a layer has been checked against a measurement. Forty cases on layers were searched again, from another seed and with twice the effort. In r²SCAN+rVV10, 76 bound states moved by 0.06 eV on average (5% of the binding), and three were lower by 0.2 to 0.9 eV. 126 reactions' tops moved by 0.15 eV (13% of their mean distance from the gas's level): 12 were lower by 0.2 to 1.3 eV, and 14 higher by 0.2 to 1.0. So the fastest rate at 250 °C moved over a hundredfold on 17 of 75 faces. Both searches share their potentials and their rules for sites, and can miss the same path. These are calculated steps on ideal slabs, and no forecast of whether or where a film grows, even where the methods agree. A rule that we built on such steps called 22 of 50 published cases of selective deposition rightly (44%), where always saying “no selectivity” gets 25."], "members": [{"member": "Mo(CO)₆ [hexacarbonylmolybdenum]", "r²SCAN+rVV10": -0.62, "rev-vdW-DF2": -0.51, "optB88-vdW": -0.73}, {"member": "MoCl₅ [molybdenum pentachloride]", "r²SCAN+rVV10": -5.79, "rev-vdW-DF2": -5.27, "optB88-vdW": -5.15}, {"member": "MoO₂Cl₂ [dichlorodioxomolybdenum]", "r²SCAN+rVV10": -5.3, "rev-vdW-DF2": -4.76, "optB88-vdW": -4.77}], "agreement": {"margin": 0.1, "all methods": {"on_each_member's_sign": {"agree": 3, "disagree": 0}, "on_each_pair's_order": {"agree": 3, "disagree": 0}}, "rev-vdW-DF2 against r²SCAN+rVV10": {"on_each_member's_sign": {"agree": 3, "disagree": 0}, "on_each_pair's_order": {"agree": 3, "disagree": 0}, "mean_difference": 0.39, "mean_absolute_difference_as_percent_of_the_mean_size": 10.0, "mean_absolute_difference_in_changes_between_members_as_percent_of_their_mean_size": 8.3}, "optB88-vdW against r²SCAN+rVV10": {"on_each_member's_sign": {"agree": 3, "disagree": 0}, "on_each_pair's_order": {"agree": 3, "disagree": 0}, "mean_difference": 0.353, "mean_absolute_difference_as_percent_of_the_mean_size": 10.9, "mean_absolute_difference_in_changes_between_members_as_percent_of_their_mean_size": 14.5}}}]}